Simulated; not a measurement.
{"formula": "Rb2Zn2Te2S", "space_group": "C2/m", "property": "effective masses", "method": {"name": "r²SCAN+rVV10 without spin–orbit coupling or phonons, as the bare bands' conductivity masses, averaged over each edge's carriers at 300 K", "program": "The DFT code and BoltzTraP2 26.3.1", "known_error": "In our tests against HSE06 with spin–orbit coupling, r²SCAN's mean masses were 8% off for the electrons of 12 semiconductors and 13% off for the holes of nine, which were mostly too light."}, "notes": ["A carrier's mass is the harmonic mean over directions.", "The distance to the next band is the least at one k-point, among the states within 0.1 eV of the edge.", "Spin–orbit coupling on its heavy atoms can change the masses markedly.", "Coordinates of k are in the reciprocal axes of the conventional cell.", "The remaining notes are on the crystal's structure and ground state.", "The gap in r²SCAN+rVV10 is typically 20 to 30% too narrow, by our tests.", "With spin–orbit coupling a gap in r²SCAN+rVV10 is usually too narrow, so it needn't be nearer the real one than the gap without."], "structure": {"cell": {"a": 13.767, "b": 4.363, "c": 8.433, "beta": 121.61}, "sites": [["Rb", "4i", 0.4439, 0, 0.6816], ["Zn", "4i", 0.1829, 0, 0.0671], ["Te", "4i", 0.1942, 0, 0.7501], ["S", "2a", 0, 0, 0]], "relaxed_in": "r²SCAN+rVV10", "starting_structure": "a guess, made by putting other elements into a known structure and scaling its cell"}, "values": {"electron_mass_mₑ": 0.36, "electron_masses_by_direction_mₑ": {"along b": 0.17, "at 8° from a": 0.5, "at 8° from the normal to the ab plane": 2.4}, "electron_density_of_states_mass_mₑ": 0.81, "effective_density_of_conduction_states_at_300_K_per_cm3": 1.8e+19, "conduction_bottom_at": "near k = (1.13, 0, −0.23)", "distance_to_the_next_conduction_band_eV": 1.27, "hole_mass_mₑ": 0.7, "hole_masses_by_direction_mₑ": {"along b": 0.27, "at 4° from c": 3.5, "at 4° from the normal to the bc plane": 4.0}, "hole_density_of_states_mass_mₑ": 1.5, "effective_density_of_valence_states_at_300_K_per_cm3": 4.4e+19, "valence_top_at": "Γ", "distance_to_the_next_valence_band_eV": 0.18}, "ground_state": {"method": "r²SCAN+rVV10", "program": "dft", "energy_above_hull_meV_per_atom": 39, "magnetic_order": "none"}, "run_times": {"this_property": ["r²SCAN+rVV10 single point with band energies, 3 runs (7 atoms, 48 k-points): from 7 s (bands at 1 k-point) to 12 s (bands at 69 k-points) on 4 vCPUs (Intel Xeon), summing to 30 s.", "r²SCAN+rVV10 single point with band energies, 4 runs (7 atoms, 48 k-points): from 10 s (bands at 249 k-points) to 18 s (bands at 320 k-points) on 16 vCPUs (Intel Xeon), summing to 55 s.", "BoltzTraP2, band interpolation and Boltzmann transport (7 atoms, 4 bands, 582 irreducible k-points): 28 s on 4 vCPUs (AMD EPYC).", "Together these used 19 vCPU-minutes."]}}